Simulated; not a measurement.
{"formula": "Fr4Be3O5", "space_group": "C2/c", "property": "orbital make-up of the electronic states", "method": {"name": "r²SCAN, with Löwdin's projections of the states", "program": "our DFT code", "known_error": "In our tests on 61 crystals, our DFT code and VASP agreed within 0.05 eV on a centre and 1 point on a share nine times in ten, but another choice of orbitals often changes a share by 10 to 60% of itself, and typically moves a centre by 0.1 eV, or by 0.3 for an early metal's d and 0.7 for a metal's p."}, "notes": ["Our DFT code projects the states on free atoms' orbitals, made orthogonal by Löwdin's method, and our own script averages over energy, so counts and shares are approximate.", "A shell's centre is the mean energy of the middle 80% of its filled states, over all its element's atoms, and its marks are the means around their 10% and 90% points. Its count includes its share of the bonds, so a formally empty shell has one too.", "What a shell has below the lowest energy that is counted, as in the 2s bands of N, O and F, is left out, so its count can be short.", "Energies are from the valence-band top, and states are counted down to −12 eV. A shell may have gaps between its marks, so its centre is a mean and needn't be a level. Weight in a distant band can pull a mark far out, and the centre too.", "The shares of the highest filled and the lowest empty state are means over any states that are degenerate with them. Those within 0.3 eV can differ, since a flatter band nearby can outweigh that state.", "The values leave out spin–orbit coupling.", "The remaining notes are on the crystal's structure and ground state.", "Nearly all the compounds of Fr from which the hull is built are copies of like elements' compounds, so a missing competing phase is likelier than usual.", "The gap in r²SCAN is typically 20 to 30% too narrow, by our tests."], "caution": "Some of these results are doubtful; see the notes after them.", "structure": {"cell": {"a": 11.794, "b": 7.419, "c": 12.256, "beta": 117.19}, "sites": [["Fr", "8f", 0.1591, 0.1031, 0.0683], ["Fr", "8f", 0.1663, 0.394, 0.5951], ["Be", "4e", 0, 0.0293, 0.25], ["Be", "4e", 0, 0.3205, 0.25], ["Be", "4e", 0, 0.7382, 0.25], ["O", "4e", 0, 0.5298, 0.25], ["O", "8f", 0.0541, 0.1859, 0.362], ["O", "8f", 0.1019, 0.1296, 0.7456]], "relaxed_in": "r²SCAN", "starting_structure": "a guess, made by putting other elements into another crystal's structure, with its cell estimated from like compounds, by learned potentials and a fit to DFT's volumes"}, "values": {"filled_shells": {"O 2p": {"electrons_per_atom": 5.2, "centre_eV": -1.43, "lower_mark_eV": -3.4, "upper_mark_eV": -0.2}}, "shares_within_0.3_eV_of_the_valence_band_top_percent": {"O 2p": 93, "the rest": 7}, "shares_within_0.3_eV_of_the_conduction_band_bottom_percent": {"O 2p": 3, "the rest": 97}, "shares_of_the_highest_filled_state_percent": {"O 2p": 94, "the rest": 6}, "shares_of_the_lowest_empty_state_percent": {"O 2p": 1, "the rest": 99}}, "ground_state": {"method": "r²SCAN", "program": "our DFT code", "energy_above_hull_meV_per_atom": 18, "magnetic_order": "none"}, "notes_on_the_results": {"notes": ["The rest of the states lies in shells that aren't named, such as most elements' outer s, or in no orbital, as between the atoms. At the conduction-band bottom it is so large that the named shells are a poor description. Most metals' empty p shells aren't projected on, so their neighbours' counts and shares take in part of that weight."]}, "run_times": {"this_property": ["Our DFT code, r²SCAN single point with density of states (24 atoms, 4×4×4 k-mesh, 9×9×9 k-mesh for the density of states): 2.9 min on 16 vCPUs (Intel Xeon)."]}}